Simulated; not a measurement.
{"property": "ideal shear strength", "host": "Ge", "host_structure": "diamond-cubic", "load": "shear on (1 1 1) along [1 1 -2]", "guest": "B on 1 of 16 Ge sites", "cell": "Ge15B", "series": ["The ideal strength of diamond-cubic Ge in shear on (1 1 1) along [1 1 -2], with a guest on 1 of 16 Ge sites", "The ideal strength of diamond-cubic Ge in shear on (1 1 1) along [1 1 -2], by its share of B on Ge sites"], "definition": "The crystal's (1 1 1) planes, whose normal is z, are sheared evenly towards [1 1 -2], which is x, with its atoms and the other five stresses relaxed. The guests form an ordered, neutral superlattice, whether or not so much would dissolve. Its planes of guests can set the peak, so a random solution's strength may be quite different. The ideal strength is the first peak of the true stress against the engineering strain, along a path that keeps the cell's periodicity and the symmetry that the load leaves. It is an upper bound for a crystal with no defects, and real ones usually fail far below it.", "method": "r²SCAN, PBEsol and RPBE each relaxed the crystal and followed its own path, in VASP 6.6.1 (a patched build), in a cell of 16 atoms with 216 k-points and Gaussian smearing of 0.1 eV. All values are from plane waves to 600 eV and the PAW datasets Ge_d_GW and B_GW. Stresses were corrected for the basis's Pulay stress. An optimiser of ours relaxed whatever the load's symmetry leaves free, until what was left should change the stress by about 1% or 0.02 GPa, though a point, even the peak, can be some 6% high where the crystal is about to give way. The highest point was then nudged, within that symmetry, and relaxed again more tightly. A fall of under 2% or 0.1 GPa isn't counted as a peak. The peak is the highest calculated point, so its strain can be off by half a step, and its stress can be about 2% low. HSE06 is a single point at r²SCAN's peak, on 8 k-points. Its stress is the slope of its energy along that path, with r²SCAN's change to the finer mesh added, so it only estimates its own peak. The runs had no spin, and at the highest stress a start from parallel moments found no lower state. With no load, the cell was also relaxed from a shake, which found nothing over 0.015 eV lower. It was then relaxed with each unlike bond of the guest pulled open by 1 Å, which found nothing over 0.01 eV lower. The pure host's path, on its own usual k-mesh, was tested near its highest stress, and further back if it was unstable there. The test took the phonons by finite displacements (Phonopy), at the 16 wavevectors of a supercell of 32 atoms with 64 k-points, and long waves in every direction from the elastic constants under that stress. It misses instabilities at other wavevectors, and any that has healed by that strain. Wavevectors are in the conventional cell's reciprocal vectors. Gaps are those on the k-mesh. There is no spin–orbit coupling, zero-point motion or temperature.", "known_errors": "Values of this sort haven't been checked against measurements. In a sample of cases, a finer k-mesh with less smearing moved most peaks by under 1%, but several metals' by up to 7%. Where a curve pauses, the mesh can also decide whether that pause counts as the first peak, and so change the value severalfold. Single points in a second code, our DFT code, on the same structures gave most peak stresses within 2%, and all over 1 GPa within 6%. Where PBEsol's peak was estimated in the same way as HSE06's, as a test, it missed that functional's own by 1% at the median, but by over 10% in a few cases. With free carriers the first slope is less certain than the peak. On the finer mesh with less smearing it rose by 6% with B in Si, though it didn't move with Si in AlN.", "doubts": ["Some of these results are doubtful; see the notes after them."], "peak_stress_GPa": {"r2SCAN": 6.88, "PBEsol": 5.27, "RPBE": 5.42, "HSE06": 6.72}, "agreement": "The methods span 1.61 GPa, or 27% of their mean size.", "strain_at_the_peak_percent": {"r2SCAN": 26.0, "PBEsol": 21.0, "RPBE": 24.5}, "how_the_path_ends": {"r2SCAN, PBEsol and RPBE": "The stress passes through a smooth peak."}, "earlier_instability": "Whether a distortion that the path forbids sets in earlier wasn't tested. In r²SCAN, in the pure host, no tested phonon or long wave is clearly unstable at a strain of 24.5%, where the stress is 98% of its highest.", "pure_host_peak_stress_on_the_same_k_points_GPa": {"r2SCAN": 6.19, "PBEsol": 4.73, "RPBE": 4.94}, "change_from_the_pure_host_percent": {"r2SCAN": 11.1, "PBEsol": 11.4, "RPBE": 9.7}, "agreement_on_the_change": "The methods agree on the sign. They span 1.7 percentage points, or 16% of their mean size.", "unstrained_crystal": {"space_group": "F-43m (216)", "conventional_cell_to_which_the_indices_refer_as_a_mean_over_the_supercell": {"r2SCAN": {"a_ang": 5.568}, "PBEsol": {"a_ang": 5.558}, "RPBE": {"a_ang": 5.688}}, "volume_that_the_guest_adds_good_to_about_1_r2SCAN_ang3": -21.5, "structure_r2SCAN": {"cell_ang": [[-2.273, 3.937, 6.429], [-2.273, -3.937, 6.429], [4.546, 0.0, 6.429]], "atoms_ang": ["Ge 0.000 0.000 2.176", "Ge 2.238 0.000 3.239", "Ge 2.495 0.000 5.704", "Ge -1.119 -1.938 3.239", "Ge -1.247 -2.160 5.704", "Ge 1.119 -1.938 6.404", "Ge 1.148 -1.989 8.832", "Ge -1.119 1.938 3.239", "Ge -1.247 2.160 5.704", "Ge 1.119 1.938 6.404", "Ge 1.148 1.989 8.832", "Ge -2.238 0.000 6.404", "Ge -2.296 0.000 8.832", "Ge 0.000 0.000 9.644", "Ge 0.000 0.000 12.079", "B 0.000 0.000 0.000"]}}, "path_r2SCAN": {"columns": ["strain_percent", "stress_GPa", "energy_meV_per_atom", "volume_change_percent", "strain_along_z_percent", "the_Ge–Ge_bond_that_stretches_most_ang", "gap_eV"], "rows": ["0.0 | 0.0 | 0.0 | 0.0 | 0.0 | 2.478 | 0.0", "1.4 | 0.58 | 0.6 | 0.0 | 0.0 | 2.482 | 0.0", "3.5 | 1.46 | 3.5 | 0.0 | 0.0 | 2.489 | 0.0", "7.0 | 2.75 | 13.5 | -0.1 | 0.0 | 2.503 | 0.0", "10.5 | 3.95 | 29.5 | -0.1 | 0.0 | 2.519 | 0.0", "14.0 | 5.02 | 51.2 | -0.2 | 0.1 | 2.538 | 0.0", "17.5 | 5.91 | 77.7 | -0.2 | 0.1 | 2.559 | 0.0", "21.0 | 6.6 | 108.3 | -0.4 | 0.2 | 2.58 | 0.0", "24.5 | 6.86 | 141.0 | -0.7 | 0.2 | 2.606 | 0.0", "26.0 | 6.88 | 155.8 | -1.0 | 0.2 | 2.619 | 0.0", "28.0 | 6.85 | 174.5 | -1.2 | 0.2 | 2.637 | 0.0", "31.5 | 6.79 | 207.8 | -1.9 | 0.0 | 2.673 | 0.0", "35.0 | 6.61 | 240.7 | -2.5 | 0.1 | 2.703 | 0.0"]}, "path_PBEsol_strain_percent_and_stress_GPa": "0.0 0.0; 1.4 0.5; 3.5 1.28; 7.0 2.41; 10.5 3.46; 14.0 4.37; 17.5 5.0; 21.0 5.27; 24.5 5.19; 28.0 5.09", "path_RPBE_strain_percent_and_stress_GPa": "0.0 0.0; 1.4 0.47; 3.5 1.19; 7.0 2.26; 10.5 3.26; 14.0 4.14; 17.5 4.83; 21.0 5.23; 24.5 5.42; 28.0 5.33; 31.5 5.14", "at_the_highest_stress_r2SCAN": {"space_group": "Cm (8)", "stresses_xx_yy_zz_yz_xz_xy_GPa_tension_positive": [0.01, 0.0, 0.0, 0.0, 6.88, 0.0], "bonds_in_the_cell_with_their_lengths_unstrained_and_here_ang": ["2 Ge–Ge: 2.48 to 2.62", "6 Ge–Ge: 2.43 to 2.48", "2 Ge–Ge: 2.44 to 2.49", "2 Ge–Ge: 2.48 to 2.53", "1 Ge–B: 2.18 to 2.22", "2 Ge–Ge: 2.48 to 2.52", "1 Ge–B: 2.18 to 2.21", "2 more sets", "2 Ge–Ge: 2.44 to 2.42", "4 Ge–Ge: 2.48 to 2.45", "2 Ge–B: 2.18 to 2.14"], "structure": {"cell_ang": [[-0.498, 4.071, 6.44], [-0.498, -4.071, 6.44], [6.019, 0.0, 6.44]], "atoms_ang": ["Ge 0.563 0.000 2.133", "Ge 2.899 0.000 3.317", "Ge 3.926 0.000 5.726", "Ge -0.276 -2.012 3.248", "Ge 0.328 -2.235 5.685", "Ge 2.727 -2.011 6.454", "Ge 3.409 -2.073 8.840", "Ge -0.276 2.012 3.248", "Ge 0.328 2.235 5.685", "Ge 2.727 2.011 6.454", "Ge 3.409 2.073 8.840", "Ge -0.478 0.000 6.415", "Ge 0.146 0.000 8.815", "Ge 2.480 0.000 9.683", "Ge 3.187 0.000 12.066", "B 0.015 0.000 -0.010"]}}, "gaps_there_on_HSE06's_mesh_eV": {"HSE06": 0.0, "r2SCAN": 0.0}, "notes_on_the_results": {"doubts": ["HSE06's estimate is rough, since on its coarser k-mesh the same estimate of r²SCAN's own stress is 38% off."]}, "run_times": ["r²SCAN relaxation of the crystal, in VASP, 2 runs (2 atoms): 35 to 154 s each on 16 vCPUs (AMD EPYC).", "r²SCAN relaxations of the crystal with its guest, in VASP (16 atoms): 4,326 s on 32 vCPUs (AMD EPYC).", "r²SCAN relaxation of the crystal, in VASP (16 atoms): 17,490 s on 32 vCPUs (AMD EPYC).", "r²SCAN relaxations along the path, in VASP, 11 runs (16 atoms): 1,216 to 3,480 s each on 32 vCPUs (AMD EPYC, Intel Xeon).", "r²SCAN relaxations along the path, in VASP, 7 runs (2 atoms): 726 to 1,581 s each on 16 vCPUs (AMD EPYC, Intel Xeon).", "r²SCAN phonons and stiffness of the unstrained crystal, in VASP (32 atoms): 3,230 s on 32 vCPUs (AMD EPYC).", "r²SCAN phonons and stiffness of the strained crystal, in VASP (32 atoms): 5,854 s on 32 vCPUs (Intel Xeon).", "r²SCAN single point at the peak, and a trial of moments, in VASP (16 atoms): 1,924 s on 32 vCPUs (AMD EPYC).", "HSE06 single point at the peak, in VASP (16 atoms): 1,716 s on 32 vCPUs (AMD EPYC).", "r²SCAN single point at the peak, in VASP (16 atoms): 131 s on 32 vCPUs (AMD EPYC).", "PBEsol relaxation of the crystal, in VASP (16 atoms): 793 s on 32 vCPUs (AMD EPYC).", "PBEsol relaxations along the path, in VASP, 7 runs (16 atoms): 1,175 to 1,759 s each on 32 vCPUs (AMD EPYC).", "PBEsol relaxation of the crystal, in VASP (2 atoms): 47 s on 16 vCPUs (AMD EPYC).", "PBEsol relaxations along the path, in VASP (2 atoms): 526 s on 16 vCPUs (AMD EPYC).", "RPBE relaxation of the crystal, in VASP (16 atoms): 1,103 s on 32 vCPUs (AMD EPYC).", "RPBE relaxations along the path, in VASP, 5 runs (16 atoms): 1,375 to 3,342 s each on 32 vCPUs (AMD EPYC).", "RPBE relaxation of the crystal, in VASP (2 atoms): 286 s on 16 vCPUs (AMD EPYC).", "RPBE relaxations along the path, in VASP (2 atoms): 551 s on 16 vCPUs (AMD EPYC)."]}